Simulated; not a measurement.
{"material": "Ia-3 Gd₂O₃(110) on P-43m Cu₃TaTe₄(110)", "family": "junctions of semiconductors and insulators", "design": {"substrate": "Cu3TaTe4", "film": "Gd2O3", "fit": 1}, "method": "One abrupt interface between two stoichiometric slabs in vacuum, at 0 K, with the film strained to the substrate. Indices are on the axes of each space group's standard setting. Each crystal was relaxed beforehand in r²SCAN+rVV10 in VASP. The learned potential PET-MAD ranked its faces and endings, and with D3 chose the arrangement, and but for magnetic metals and some other magnets set the film's thinning and inner displacements and each slab's far face, which DFT holds as they are. r²SCAN+rVV10 in our DFT code (PAW, 480 eV, dipole correction) relaxed up to 6 Å on each side of the interface, and the same atoms of each slab alone, for up to three pairs of endings. The values are those of the pair with the highest work of separation less the cost of its two cuts, which is the potential's less what the bare slabs gain in DFT. Band edges are those of the unstrained bulk crystals in HSE06, plus any spin–orbit shift from r²SCAN in VASP, lined up by the atoms' potentials in each slab's middle, and followed to the interface along any field there.", "check_against_measurements": {"summary": "The valence offsets were compared with published measurements on 103 pairs, whatever face was measured, and the conduction offsets on 40, many of them derived from measured gaps. They were 0.91 and 0.93 eV off (root mean square). Half of the valence offsets were within 0.38 eV, but 19 missed by over 1 eV, and the worst by 3.9 eV. Sorted afterwards, those with a face that is said to be made neutral by a partly filled plane, or with a warning of a field, did no better than predicting no change, and those with a gap of over 6 eV were about 1.2 eV off. The work and the dipole are unchecked. About a fifth of the library was added after this comparison: most of its magnets, ordered alloys and semimetals, every crystal of over 24 atoms, and those with Pr, Nd or a noble gas.", "properties": {"valence offset": {"bar": "missed, with a mean error in a change of 0.92 eV, against a bar of 0.35 and 1.76 for predicting no change", "least_change_taken_as_resolved": "0.95 eV"}, "conduction offset": {"bar": "missed, with a mean error in a change of 0.70 eV, against a bar of 0.35 and 1.42 for predicting no change", "least_change_taken_as_resolved": "0.95 eV"}}}, "known_limit": "Where our DFT code holds a lanthanide's 4f shell in the core, it uses pslibrary's PAW files with an added f projector. That projector was set by agreement with VASP, so a repeat in VASP isn't wholly independent.", "warnings": ["The 4f electrons of Gd are held in the core, as for a trivalent atom, by pslibrary's PAW files with an added f projector that was set by agreement with VASP.", "Only those faces of Gd₂O₃ that have small cells were tried, so it may have one of lower energy.", "Nothing tests how far the two crystals would react in time, or whether this interface could be grown. Other faces, endings or oxygen contents can give very different values."], "caution": "Some of these results are doubtful; see the notes after them.", "substrate": {"formula": "Cu3TaTe4", "space_group": "P-43m", "lattice_lengths_A": [5.907, 5.907, 5.907], "face": "(110)", "cells_in_the_ending": 1, "outer_planes_before_relaxing": "CuTe, CuTaTe₂ at 2.2 Å (the cut goes through a plane of Cu₂Te₂, and leaves it partly filled, with CuTe)", "on_the_relaxed_bare_face": "each element's outermost atom lies at a depth of 0.0 Å for Te, 0.5 Å for Cu and 2.2 Å for Ta", "hse06_gap_eV": 1.63, "r2scan_rvv10_gap_without_spin_orbit_coupling_eV": 1.26, "spin_orbit_coupling_included": true, "bare_ionisation_energy_eV": 4.85, "bare_electron_affinity_eV": 3.22}, "film": {"formula": "Gd2O3", "space_group": "Ia-3", "lattice_lengths_A": [10.717, 10.717, 10.717], "face": "(110)", "cells_in_the_ending": 1, "outer_planes_before_relaxing": "Gd₃O₃, GdO₃ at 0.4 Å, GdO₃ at 1.9 Å, Gd₃O₂ at 2.2 Å", "on_the_relaxed_bare_face": "each element's outermost atom lies at a depth of 0.0 Å for Gd and 0.0 Å for O", "note": "The lattice lengths are the unstrained crystal's, and the bare levels the strained film's.", "hse06_gap_eV": 5.39, "r2scan_rvv10_gap_without_spin_orbit_coupling_eV": 4.34, "spin_orbit_coupling_included": true, "bare_ionisation_energy_eV": 5.6, "bare_electron_affinity_eV": 0.21}, "fit": "2 cells of Gd₂O₃(110) on 3 of Cu₃TaTe₄(110), with [001] along [1-11], in 148.1 Å² and 344 atoms; the film is strained by −4.5% and −4.5% in the plane and +4.0% along its normal", "values": {"valence_offset_eV": -1.93, "conduction_offset_eV": 1.83, "work_of_separation_J_per_m2": 0.84, "shortest_distance_across_A": 1.91, "interface_dipole_eV": -1.17, "alignment": "straddling (type I), with the lower conduction edge in Cu₃TaTe₄ and the higher valence edge in Cu₃TaTe₄"}, "standard_errors": {}, "definitions": {"valence_offset_eV": "The film's valence edge less the substrate's.", "conduction_offset_eV": "The film's conduction edge less the substrate's.", "work_of_separation_J_per_m2": "The energy to part the interface into two relaxed slabs, with the film still strained.", "shortest_distance_across_A": "The shortest distance between an atom of the substrate and one of the film.", "interface_dipole_eV": "How far joining raises the film's levels against the substrate's, from where a common vacuum level puts them."}, "search": ["the learned potential PET-MAD, with D3's dispersion, relaxed 64 placings of 2 pairs of endings, and has a work of separation of 0.88 J/m² for this one", "Cu₃TaTe₄ ends, before relaxing and in one cell of its face, in CuTe, CuTaTe₂ at 2.2 Å (the cut goes through a plane of Cu₂Te₂, and leaves it partly filled, with CuTe)", "Gd₂O₃ ends, before relaxing and in one cell of its face, in Gd₃O₃, GdO₃ at 0.4 Å, GdO₃ at 1.9 Å, Gd₃O₂ at 2.2 Å", "the potential has no spin, and was given Y in place of Gd"], "other_endings": ["in the same DFT with Gd₂O₃ ending in GdO₃, Gd₃O₂ at 0.4 Å, O at 0.6 Å, Gd₃O₃ at 2.1 Å, which ranks 0.08 J/m² behind: valence offset −1.86 eV, conduction offset +1.90 eV, dipole −0.84 eV and work of separation 0.77 J/m², with a bare ionisation energy of 5.87 eV for Gd₂O₃ and O–Cu nearest across (its joined cell's furthest atom, of Te, moved 1.59 Å; less sure, for a rearranged joined cell)"], "bonding": "shortest distance across 1.91 Å (O–Cu, the film's atom first); contacts within 1.17 times their covalent radii and 0.7 Å of both atoms' shortest: O–Cu 3.4 per nm² at 1.91–2.16 Å, Gd–Te 4.1 per nm² at 3.03–3.70 Å", "structure": {"cell_A": [[5.907, 8.354, 0.0], [-11.815, 8.354, 0.0], [0.0, 0.0, 57.6]], "symbols": "Te Cu Cu Ta Te Te Te Cu Cu Te Cu Ta Te Te Te Cu Cu Te Cu Ta Te Te Te Cu Cu Te Cu Ta Te Te Te Cu Cu Te Cu Ta Te Te Te Cu Cu Te Cu Ta Te Te Cu Te Te Cu Cu Ta Te Te Te Cu Cu Te Cu Ta Te Te Te Cu Cu Te Cu Ta Te Te Te Cu Cu Te Cu Ta Te Te Te Cu Cu Te Cu Ta Te Te Te Cu Cu Te Cu Ta Te Te Cu Te Te Cu Cu Ta Te Te Te Cu Cu Te Cu Ta Te Te Te Cu Cu Te Cu Ta Te Te Te Cu Cu Te Cu Ta Te Te Te Cu Cu Te Cu Ta Te Te Te Cu Cu Te Cu Ta Te Te Cu Te O Gd O O Gd Gd O O Gd O Gd O O O Gd Gd O O O Gd O Gd O O Gd Gd O O Gd O Gd O O O Gd Gd O O O Gd O Gd O O Gd Gd O O Gd O Gd O O O Gd Gd O O O Gd O Gd O O Gd Gd O O Gd O Gd O O O Gd Gd O O O Gd O Gd O O Gd Gd O O Gd O Gd O O O Gd Gd O O O Gd O Gd O O Gd Gd O O Gd O Gd O O O Gd Gd O O O Gd O Gd O O Gd Gd O O Gd O Gd O O O Gd Gd O O O Gd O Gd O O Gd Gd O O Gd O Gd O O O Gd Gd O O O Gd O Gd O O Gd Gd O O Gd O Gd O O O Gd Gd O O O Gd O Gd O O Gd Gd O O Gd O Gd O O O Gd Gd O O O Gd", "substrate_atoms": 144, "positions_from_the_learned_potential_A": [[-1.4, 8.41, 6.52], [-2.77, 10.39, 7.06], [-5.9, 8.35, 8.71], [-2.95, 8.34, 8.72], [-4.53, 10.57, 8.8], [-4.45, 14.55, 8.66], [-1.43, 12.53, 10.74], [-2.99, 14.61, 10.8], [-2.93, 10.43, 10.83], [-1.42, 8.33, 10.89], [-5.91, 12.53, 12.9], [-2.95, 12.53, 12.9], [-4.48, 14.69, 12.9], [-4.48, 10.37, 12.9], [-1.42, 8.35, 14.92], [-2.95, 10.44, 14.99], [-8.86, 6.27, 14.99], [-1.42, 12.53, 15.07], [-5.91, 8.35, 17.08], [-2.95, 8.35, 17.08], [-4.48, 10.52, 17.08], [-4.48, 14.54, 17.08], [-1.42, 12.53, 19.09], [-8.86, 6.27, 19.17], [-2.95, 10.44, 19.17], [-1.42, 8.35, 19.24], [-5.91, 12.53, 21.26], [-2.95, 12.53, 21.26], [-4.48, 14.69, 21.26], [-4.48, 10.37, 21.26], [-1.42, 8.35, 23.27], [-2.95, 10.44, 23.34], [-8.86, 6.27, 23.34], [-1.42, 12.53, 23.42], [-5.91, 8.35, 25.43], [-2.95, 8.35, 25.43], [-4.48, 10.52, 25.43], [-4.48, 14.54, 25.43], [-1.34, 12.39, 27.3], [-8.7, 6.2, 27.44], [-3.02, 10.34, 27.49], [-1.46, 8.32, 27.62], [-5.72, 12.88, 29.2], [-2.95, 12.27, 29.38], [-3.86, 14.73, 29.84], [-4.84, 10.45, 29.43], [-2.09, 13.67, 31.39], [-1.51, 11.08, 31.26], [-7.31, 8.41, 6.52], [-8.68, 10.39, 7.06], [-11.8, 8.35, 8.71], [-8.86, 8.34, 8.72], [1.38, 2.21, 8.8], [1.46, 6.2, 8.66], [-7.33, 12.53, 10.74], [2.92, 6.25, 10.8], [-8.84, 10.43, 10.83], [-7.33, 8.33, 10.89], [0.0, 4.18, 12.9], [-8.86, 12.53, 12.9], [1.42, 6.34, 12.9], [-10.39, 10.37, 12.9], [-7.33, 8.35, 14.92], [-8.86, 10.44, 14.99], [2.95, 6.27, 14.99], [-7.33, 12.53, 15.07], [0.0, 0.0, 17.08], [-8.86, 8.35, 17.08], [1.42, 2.16, 17.08], [1.42, 6.19, 17.08], [-7.33, 12.53, 19.09], [2.95, 6.27, 19.17], [-8.86, 10.44, 19.17], [-7.33, 8.35, 19.24], [0.0, 4.18, 21.26], [2.95, 4.18, 21.26], [1.42, 6.34, 21.26], [-10.39, 10.37, 21.26], [-7.33, 8.35, 23.27], [-8.86, 10.44, 23.34], [2.95, 6.27, 23.34], [-7.33, 12.53, 23.42], [0.0, 0.0, 25.43], [-8.86, 8.35, 25.43], [1.42, 2.16, 25.43], [1.42, 6.19, 25.43], [-7.37, 12.66, 27.24], [2.91, 6.38, 27.48], [-8.84, 10.52, 27.58], [-7.32, 8.37, 27.59], [0.22, 4.16, 29.38], [3.13, 4.55, 29.54], [1.34, 6.51, 29.52], [-9.88, 10.59, 30.02], [2.77, 6.73, 31.64], [-6.95, 13.63, 31.33], [4.51, 8.41, 6.52], [-2.77, 2.04, 7.06], [0.01, 8.35, 8.71], [2.96, 8.34, 8.72], [1.38, 10.57, 8.8], [-4.45, 6.2, 8.66], [-1.43, 4.18, 10.74], [-2.99, 6.25, 10.8], [-2.93, 2.08, 10.83], [4.49, 8.33, 10.89], [-5.91, 4.18, 12.9], [-2.95, 4.18, 12.9], [-4.48, 6.34, 12.9], [1.42, 10.37, 12.9], [4.48, 8.35, 14.92], [-2.95, 2.09, 14.99], [-2.95, 6.27, 14.99], [-1.42, 4.18, 15.07], [0.0, 8.35, 17.08], [2.95, 8.35, 17.08], [1.42, 10.52, 17.08], [-4.48, 6.19, 17.08], [-1.42, 4.18, 19.09], [-2.95, 6.27, 19.17], [-2.95, 2.09, 19.17], [4.48, 8.35, 19.24], [-5.91, 4.18, 21.26], [-2.95, 4.18, 21.26], [-4.48, 6.34, 21.26], [1.42, 10.37, 21.26], [4.48, 8.35, 23.27], [-2.95, 2.09, 23.34], [-2.95, 6.27, 23.34], [-1.42, 4.18, 23.42], [0.0, 8.35, 25.43], [2.95, 8.35, 25.43], [1.42, 10.52, 25.43], [-4.48, 6.19, 25.43], [-1.4, 4.22, 27.36], [-3.04, 6.24, 27.62], [-2.88, 2.1, 27.47], [4.53, 8.37, 27.59], [0.05, 12.31, 29.56], [-2.83, 4.09, 29.59], [-4.48, 6.16, 29.89], [1.66, 10.23, 29.67], [-3.25, 5.27, 32.01], [-1.08, 3.9, 31.56], [0.19, 7.23, 51.08], [-3.26, 11.14, 50.93], [-2.77, 9.02, 51.02], [-5.5, 5.57, 50.9], [-0.49, 9.24, 50.74], [-3.49, 5.03, 50.67], [-1.37, 4.67, 50.88], [-7.16, 9.56, 50.52], [2.25, 7.35, 50.51], [-1.25, 11.36, 50.46], [-0.66, 6.2, 49.33], [-4.1, 3.82, 49.03], [-4.08, 10.65, 49.01], [-2.93, 6.31, 49.05], [-3.25, 8.49, 48.92], [2.6, 4.31, 48.97], [-5.39, 8.08, 48.74], [-0.96, 8.42, 48.76], [1.46, 6.17, 48.77], [-6.26, 10.16, 48.62], [1.71, 3.07, 47.3], [-3.25, 5.02, 47.21], [-0.96, 5.22, 47.22], [1.45, 9.16, 47.02], [2.44, 7.18, 46.96], [-3.45, 11.36, 46.95], [-5.4, 5.21, 46.9], [-2.98, 9.15, 46.73], [-0.7, 9.35, 46.7], [-5.66, 11.32, 46.63], [2.28, 4.17, 45.31], [-5.42, 8.21, 45.2], [-3.0, 5.9, 45.17], [1.45, 6.28, 45.15], [-0.71, 5.84, 45.04], [-6.57, 10.08, 45.04], [-1.02, 8.02, 44.93], [0.11, 3.7, 44.91], [0.14, 10.54, 44.88], [-3.28, 8.11, 44.77], [-2.77, 3.0, 43.39], [-6.27, 7.02, 43.34], [3.15, 4.79, 43.29], [-2.7, 9.55, 43.15], [-3.46, 5.09, 43.07], [-0.51, 9.27, 43.07], [1.69, 8.99, 42.99], [-1.2, 5.39, 42.84], [-0.64, 3.16, 42.8], [-4.14, 7.18, 42.75], [-6.58, 10.42, 41.37], [-1.15, 7.99, 41.26], [1.84, 6.47, 41.23], [0.01, 10.51, 41.21], [2.66, 4.34, 41.1], [-3.3, 8.45, 41.1], [0.5, 3.9, 40.99], [-3.92, 4.28, 40.97], [-4.44, 10.32, 40.94], [-0.34, 6.01, 40.83], [-4.21, 7.23, 39.45], [-0.31, 9.19, 39.4], [-6.88, 9.41, 39.35], [-1.5, 4.98, 39.21], [-3.46, 11.36, 39.13], [2.45, 7.18, 39.13], [-2.46, 9.38, 39.05], [2.92, 4.95, 38.9], [-3.65, 5.17, 38.86], [0.25, 7.12, 38.81], [-3.64, 8.34, 37.46], [0.47, 4.04, 37.39], [-0.05, 10.08, 37.34], [-4.49, 10.45, 37.32], [-6.64, 10.0, 37.19], [-0.66, 5.91, 37.2], [-3.97, 3.82, 37.07], [-5.8, 7.85, 37.04], [-2.81, 6.35, 37.04], [2.61, 3.92, 36.96], [0.24, 7.16, 35.55], [-3.35, 11.21, 35.54], [-2.76, 8.97, 35.48], [-5.65, 5.38, 35.35], [-0.52, 9.25, 35.24], [-3.41, 5.09, 35.25], [-1.23, 4.84, 35.2], [-7.11, 9.51, 35.02], [2.35, 7.34, 34.87], [-1.19, 11.36, 34.97], [-0.65, 6.33, 33.61], [-4.14, 3.89, 33.37], [-4.16, 10.64, 33.57], [-2.92, 6.43, 33.56], [-3.23, 8.59, 33.34], [2.6, 4.21, 33.46], [-5.39, 8.16, 33.26], [-0.98, 8.45, 33.26], [1.47, 6.03, 33.16], [-6.14, 10.2, 33.12], [-8.67, 7.23, 51.08], [-0.31, 2.78, 50.93], [0.18, 0.67, 51.02], [3.36, 5.57, 50.9], [-9.35, 9.24, 50.74], [-6.44, 13.38, 50.67], [-4.32, 13.02, 50.88], [1.7, 9.56, 50.52], [-6.61, 7.35, 50.51], [1.7, 3.01, 50.46], [-3.62, 14.55, 49.33], [-7.06, 12.18, 49.03], [-1.12, 2.3, 49.01], [-5.88, 14.67, 49.05], [5.61, 8.49, 48.92], [-0.35, 12.66, 48.97], [3.47, 8.08, 48.74], [-9.83, 8.42, 48.76], [-7.4, 6.17, 48.77], [2.6, 10.16, 48.62], [-1.24, 11.43, 47.3], [-6.21, 13.37, 47.21], [-3.92, 13.57, 47.22], [-7.41, 9.16, 47.02], [-6.42, 7.18, 46.96], [-0.49, 3.01, 46.95], [3.46, 5.21, 46.9], [-0.03, 0.79, 46.73], [-9.56, 9.35, 46.7], [-2.71, 2.97, 46.63], [-0.67, 12.53, 45.31], [3.44, 8.21, 45.2], [-5.95, 14.25, 45.17], [-7.41, 6.28, 45.15], [-3.67, 14.19, 45.04], [2.29, 10.08, 45.04], [-9.88, 8.02, 44.93], [-2.84, 12.06, 44.91], [-8.72, 10.54, 44.88], [5.58, 8.11, 44.77], [-5.73, 11.35, 43.39], [2.59, 7.02, 43.34], [-5.71, 4.79, 43.29], [0.25, 1.19, 43.15], [-6.41, 13.44, 43.07], [-9.37, 9.27, 43.07], [-7.17, 8.99, 42.99], [-4.15, 13.74, 42.84], [-3.59, 11.51, 42.8], [4.72, 7.18, 42.75], [2.28, 10.42, 41.37], [-10.01, 7.99, 41.26], [-7.02, 6.47, 41.23], [-8.85, 10.51, 41.21], [-0.29, 12.7, 41.1], [5.56, 8.45, 41.1], [-2.46, 12.25, 40.99], [-6.87, 12.63, 40.97], [-1.49, 1.97, 40.94], [-3.29, 14.36, 40.83], [4.65, 7.23, 39.45], [-9.17, 9.19, 39.4], [1.98, 9.41, 39.35], [-4.45, 13.33, 39.21], [-0.5, 3.0, 39.13], [-6.41, 7.18, 39.13], [0.5, 1.02, 39.05], [-5.94, 4.95, 38.9], [-6.6, 13.52, 38.86], [-8.61, 7.12, 38.81], [5.23, 8.32, 37.47], [-2.47, 12.39, 37.37], [-8.92, 10.09, 37.34], [-1.55, 2.09, 37.38], [2.23, 9.99, 37.17], [-3.63, 14.26, 37.2], [-6.96, 12.16, 37.14], [3.06, 7.86, 37.01], [-5.77, 14.69, 37.09], [-0.33, 12.27, 36.97], [-8.71, 7.17, 35.52], [-0.43, 2.85, 35.62], [0.22, 0.65, 35.56], [3.14, 5.35, 35.32], [-9.38, 9.28, 35.24], [-6.43, 13.39, 35.29], [-4.22, 13.17, 35.21], [1.71, 9.57, 34.93], [-6.54, 7.35, 34.91], [1.68, 3.01, 34.94], [-3.77, 14.73, 33.67], [-7.19, 11.96, 33.77], [-1.45, 2.12, 33.86], [-5.97, 14.91, 33.84], [-0.33, 0.24, 33.41], [-0.33, 12.66, 33.53], [3.34, 8.14, 32.93], [-9.94, 8.52, 33.24], [-7.53, 5.99, 33.12], [2.57, 10.22, 33.02]], "relaxed_positions_A": [[-1.4, 8.41, 6.52], [-2.77, 10.39, 7.06], [-5.9, 8.35, 8.71], [-2.95, 8.34, 8.72], [-4.53, 10.57, 8.8], [-4.45, 14.55, 8.66], [-1.43, 12.53, 10.74], [-2.99, 14.61, 10.8], [-2.93, 10.43, 10.83], [-1.42, 8.33, 10.89], [-5.91, 12.53, 12.9], [-2.95, 12.53, 12.9], [-4.48, 14.69, 12.9], [-4.48, 10.37, 12.9], [-1.42, 8.35, 14.92], [-2.95, 10.44, 14.99], [-8.86, 6.27, 14.99], [-1.42, 12.53, 15.07], [-5.91, 8.35, 17.08], [-2.95, 8.35, 17.08], [-4.48, 10.52, 17.08], [-4.48, 14.54, 17.08], [-1.42, 12.53, 19.09], [-8.86, 6.27, 19.17], [-2.95, 10.44, 19.17], [-1.42, 8.35, 19.24], [-5.91, 12.53, 21.26], [-2.95, 12.53, 21.26], [-4.48, 14.69, 21.26], [-4.48, 10.37, 21.26], [-1.42, 8.35, 23.27], [-2.95, 10.44, 23.34], [-8.86, 6.27, 23.34], [-1.42, 12.53, 23.42], [-5.91, 8.35, 25.43], [-2.95, 8.35, 25.43], [-4.48, 10.52, 25.43], [-4.48, 14.54, 25.43], [-1.34, 12.43, 27.26], [-8.72, 6.21, 27.45], [-2.97, 10.35, 27.45], [-1.44, 8.31, 27.62], [-5.71, 12.83, 29.24], [-2.96, 12.29, 29.34], [-3.9, 14.74, 29.83], [-4.79, 10.41, 29.37], [-2.07, 13.74, 31.36], [-1.56, 11.18, 31.23], [-7.31, 8.41, 6.52], [-8.68, 10.39, 7.06], [-11.8, 8.35, 8.71], [-8.86, 8.34, 8.72], [1.38, 2.21, 8.8], [1.46, 6.2, 8.66], [-7.33, 12.53, 10.74], [2.92, 6.25, 10.8], [-8.84, 10.43, 10.83], [-7.33, 8.33, 10.89], [0.0, 4.18, 12.9], [-8.86, 12.53, 12.9], [1.42, 6.34, 12.9], [-10.39, 10.37, 12.9], [-7.33, 8.35, 14.92], [-8.86, 10.44, 14.99], [2.95, 6.27, 14.99], [-7.33, 12.53, 15.07], [0.0, 0.0, 17.08], [-8.86, 8.35, 17.08], [1.42, 2.16, 17.08], [1.42, 6.19, 17.08], [-7.33, 12.53, 19.09], [2.95, 6.27, 19.17], [-8.86, 10.44, 19.17], [-7.33, 8.35, 19.24], [0.0, 4.18, 21.26], [2.95, 4.18, 21.26], [1.42, 6.34, 21.26], [-10.39, 10.37, 21.26], [-7.33, 8.35, 23.27], [-8.86, 10.44, 23.34], [2.95, 6.27, 23.34], [-7.33, 12.53, 23.42], [0.0, 0.0, 25.43], [-8.86, 8.35, 25.43], [1.42, 2.16, 25.43], [1.42, 6.19, 25.43], [-7.35, 12.66, 27.24], [2.94, 6.38, 27.47], [-8.81, 10.52, 27.54], [-7.31, 8.37, 27.58], [0.2, 4.22, 29.38], [3.11, 4.5, 29.52], [1.38, 6.52, 29.52], [-9.99, 10.56, 29.87], [2.85, 6.7, 31.63], [-6.98, 13.43, 31.37], [4.51, 8.41, 6.52], [-2.77, 2.04, 7.06], [0.01, 8.35, 8.71], [2.96, 8.34, 8.72], [1.38, 10.57, 8.8], [-4.45, 6.2, 8.66], [-1.43, 4.18, 10.74], [-2.99, 6.25, 10.8], [-2.93, 2.08, 10.83], [4.49, 8.33, 10.89], [-5.91, 4.18, 12.9], [-2.95, 4.18, 12.9], [-4.48, 6.34, 12.9], [1.42, 10.37, 12.9], [4.48, 8.35, 14.92], [-2.95, 2.09, 14.99], [-2.95, 6.27, 14.99], [-1.42, 4.18, 15.07], [0.0, 8.35, 17.08], [2.95, 8.35, 17.08], [1.42, 10.52, 17.08], [-4.48, 6.19, 17.08], [-1.42, 4.18, 19.09], [-2.95, 6.27, 19.17], [-2.95, 2.09, 19.17], [4.48, 8.35, 19.24], [-5.91, 4.18, 21.26], [-2.95, 4.18, 21.26], [-4.48, 6.34, 21.26], [1.42, 10.37, 21.26], [4.48, 8.35, 23.27], [-2.95, 2.09, 23.34], [-2.95, 6.27, 23.34], [-1.42, 4.18, 23.42], [0.0, 8.35, 25.43], [2.95, 8.35, 25.43], [1.42, 10.52, 25.43], [-4.48, 6.19, 25.43], [-1.41, 4.22, 27.35], [-3.03, 6.25, 27.62], [-2.87, 2.1, 27.45], [4.54, 8.39, 27.58], [0.04, 12.34, 29.52], [-2.85, 4.1, 29.58], [-4.49, 6.18, 29.91], [1.61, 10.27, 29.6], [-3.28, 5.3, 32.03], [-1.11, 3.91, 31.54], [0.17, 7.22, 51.24], [-3.28, 11.13, 51.1], [-2.79, 9.01, 51.19], [-5.52, 5.56, 51.07], [-0.5, 9.23, 50.9], [-3.51, 5.02, 50.83], [-1.39, 4.66, 51.05], [-7.17, 9.55, 50.69], [2.24, 7.35, 50.68], [-1.26, 11.36, 50.63], [-0.68, 6.19, 49.5], [-4.12, 3.81, 49.2], [-4.09, 10.65, 49.18], [-2.94, 6.3, 49.21], [-3.26, 8.49, 49.08], [2.59, 4.3, 49.13], [-5.41, 8.08, 48.9], [-0.98, 8.42, 48.93], [1.44, 6.16, 48.94], [-6.28, 10.16, 48.79], [1.7, 3.07, 47.46], [-3.27, 5.01, 47.37], [-0.98, 5.21, 47.39], [1.43, 9.15, 47.18], [2.42, 7.17, 47.12], [-3.46, 11.36, 47.12], [-5.42, 5.21, 47.07], [-3.0, 9.14, 46.9], [-0.71, 9.34, 46.87], [-5.68, 11.31, 46.79], [2.27, 4.17, 45.48], [-5.44, 8.2, 45.37], [-3.01, 5.89, 45.34], [1.44, 6.27, 45.31], [-0.73, 5.83, 45.21], [-6.59, 10.08, 45.2], [-1.03, 8.02, 45.1], [0.09, 3.7, 45.07], [0.13, 10.54, 45.05], [-3.3, 8.1, 44.94], [-2.79, 2.99, 43.56], [-6.29, 7.02, 43.5], [3.13, 4.78, 43.46], [-2.72, 9.54, 43.32], [-3.47, 5.08, 43.24], [-0.52, 9.26, 43.24], [1.68, 8.98, 43.16], [-1.21, 5.38, 43.01], [-0.65, 3.15, 42.97], [-4.15, 7.18, 42.91], [-6.6, 10.42, 41.54], [-1.16, 7.98, 41.43], [1.82, 6.47, 41.4], [-0.01, 10.5, 41.37], [2.64, 4.33, 41.26], [-3.31, 8.44, 41.27], [0.48, 3.89, 41.16], [-3.93, 4.27, 41.13], [-4.46, 10.31, 41.11], [-0.35, 6.0, 40.99], [-4.22, 7.23, 39.62], [-0.33, 9.18, 39.56], [-6.89, 9.4, 39.52], [-1.52, 4.97, 39.37], [-3.47, 11.35, 39.3], [2.44, 7.17, 39.29], [-2.47, 9.37, 39.22], [2.9, 4.94, 39.07], [-3.66, 5.16, 39.03], [0.23, 7.12, 38.97], [-3.64, 8.33, 37.58], [0.43, 4.03, 37.52], [-0.1, 10.07, 37.45], [-4.5, 10.44, 37.44], [-6.66, 9.97, 37.3], [-0.65, 5.93, 37.3], [-3.98, 3.82, 37.18], [-5.81, 7.81, 37.15], [-2.82, 6.33, 37.15], [2.58, 3.92, 37.07], [0.26, 7.16, 35.61], [-3.4, 11.2, 35.62], [-2.82, 8.93, 35.51], [-5.67, 5.36, 35.42], [-0.54, 9.24, 35.33], [-3.42, 5.08, 35.32], [-1.22, 4.87, 35.26], [-7.1, 9.54, 35.09], [2.38, 7.35, 34.91], [-1.23, 11.37, 35.06], [-0.64, 6.34, 33.65], [-4.16, 3.91, 33.4], [-4.19, 10.68, 33.58], [-2.93, 6.44, 33.58], [-3.23, 8.62, 33.32], [2.54, 4.17, 33.51], [-5.41, 8.18, 33.25], [-0.94, 8.5, 33.28], [1.49, 6.04, 33.18], [-6.19, 10.22, 33.09], [-8.69, 7.22, 51.24], [-0.32, 2.77, 51.1], [0.17, 0.66, 51.19], [3.34, 5.56, 51.07], [-9.36, 9.23, 50.9], [-6.46, 13.38, 50.83], [-4.34, 13.01, 51.05], [1.69, 9.55, 50.69], [-6.63, 7.35, 50.68], [1.69, 3.0, 50.63], [-3.63, 14.54, 49.5], [-7.07, 12.17, 49.2], [-1.14, 2.29, 49.18], [-5.89, 14.66, 49.21], [5.6, 8.49, 49.08], [-0.37, 12.66, 49.13], [3.45, 8.08, 48.9], [-9.84, 8.42, 48.93], [-7.42, 6.16, 48.94], [2.58, 10.16, 48.79], [-1.26, 11.42, 47.46], [-6.22, 13.36, 47.37], [-3.93, 13.57, 47.39], [-7.43, 9.15, 47.18], [-6.44, 7.17, 47.12], [-0.51, 3.0, 47.12], [3.44, 5.21, 47.07], [-0.05, 0.79, 46.9], [-9.57, 9.34, 46.87], [-2.72, 2.96, 46.79], [-0.68, 12.52, 45.48], [3.42, 8.2, 45.37], [-5.97, 14.25, 45.34], [-7.43, 6.27, 45.31], [-3.68, 14.19, 45.21], [2.28, 10.08, 45.2], [-9.89, 8.02, 45.1], [-2.86, 12.05, 45.07], [-8.73, 10.54, 45.05], [5.56, 8.1, 44.94], [-5.74, 11.34, 43.56], [2.57, 7.02, 43.5], [-5.73, 4.78, 43.46], [0.24, 1.19, 43.32], [-6.42, 13.44, 43.24], [-9.38, 9.26, 43.24], [-7.18, 8.98, 43.16], [-4.17, 13.74, 43.01], [-3.61, 11.5, 42.97], [4.71, 7.18, 42.91], [2.26, 10.42, 41.54], [-10.03, 7.98, 41.43], [-7.04, 6.47, 41.4], [-8.87, 10.5, 41.37], [-0.31, 12.69, 41.26], [5.55, 8.44, 41.27], [-2.47, 12.24, 41.16], [-6.89, 12.63, 41.13], [-1.51, 1.96, 41.11], [-3.31, 14.36, 40.99], [4.64, 7.23, 39.62], [-9.19, 9.18, 39.56], [1.97, 9.4, 39.52], [-4.47, 13.33, 39.37], [-0.52, 2.99, 39.3], [-6.43, 7.17, 39.29], [0.48, 1.02, 39.22], [-5.96, 4.94, 39.07], [-6.62, 13.51, 39.03], [-8.63, 7.12, 38.97], [5.23, 8.32, 37.6], [-2.51, 12.38, 37.48], [-8.97, 10.06, 37.44], [-1.57, 2.08, 37.51], [2.2, 9.96, 37.28], [-3.63, 14.27, 37.31], [-6.97, 12.16, 37.27], [3.05, 7.83, 37.12], [-5.78, 14.67, 37.21], [-0.35, 12.28, 37.08], [-8.7, 7.15, 35.57], [-0.48, 2.84, 35.71], [0.17, 0.61, 35.6], [3.09, 5.33, 35.38], [-9.39, 9.27, 35.31], [-6.46, 13.4, 35.38], [-4.23, 13.19, 35.29], [1.71, 9.6, 35.01], [-6.52, 7.37, 34.95], [1.63, 3.0, 35.04], [-3.77, 14.7, 33.7], [-7.24, 11.95, 33.88], [-1.51, 2.13, 33.9], [-6.01, 14.9, 33.86], [-0.33, 0.26, 33.4], [-0.36, 12.66, 33.58], [3.34, 8.13, 32.9], [-9.92, 8.52, 33.27], [-7.51, 6.04, 33.1], [2.52, 10.21, 33.02]], "largest_force_eV_per_A": 0.053}, "notes_on_the_results": {"warnings": ["Cu₃TaTe₄'s bare levels, and so the dipole, are those of its partly filled plane, and may be far from a real surface's. So may the line-up, where the crystals hardly bond.", "In the slab of Gd₂O₃, the elements' potentials have shifted from the bulk's by amounts that differ by 0.37 eV, and their mean places its edges.", "The joined cell has rearranged, moving an atom of Te in Cu₃TaTe₄ by 1.5 Å, and another search could end elsewhere."]}, "run_times": ["structure search with the learned potential PET-MAD and D3 (344 atoms): 909 s on 16 vCPUs (AMD EPYC).", "r²SCAN+rVV10 potentials and edges of a bulk crystal in our DFT code (8 atoms): 8 s on 16 vCPUs (AMD EPYC).", "HSE06 band edges of a bulk crystal in our DFT code (8 atoms): 18 s on 16 vCPUs (AMD EPYC).", "r²SCAN+rVV10 potentials and edges of a bulk crystal in our DFT code (40 atoms): 15 s on 16 vCPUs (AMD EPYC).", "HSE06 band edges of a bulk crystal in our DFT code (40 atoms): 206 s on 60 vCPUs (AMD EPYC).", "r²SCAN+rVV10 relaxation of a slab in our DFT code, 2 runs (344 atoms): 9,507 to 10,199 s each on 60 vCPUs (Intel Xeon).", "r²SCAN+rVV10 single point of a slab in our DFT code, 2 runs (344 atoms): 3,533 to 3,641 s each on 60 vCPUs (Intel Xeon).", "r²SCAN+rVV10 relaxation of a slab in our DFT code (144 atoms): 249 s on 16 vCPUs (AMD EPYC).", "r²SCAN+rVV10 single point of a slab in our DFT code (144 atoms): 144 s on 16 vCPUs (AMD EPYC).", "r²SCAN+rVV10 relaxation of a slab in our DFT code, 2 runs (200 atoms): 1,073 to 1,145 s each on 16 vCPUs (AMD EPYC).", "r²SCAN+rVV10 single point of a slab in our DFT code, 2 runs (200 atoms): 375 to 793 s each on 16 vCPUs (AMD EPYC, Intel Xeon)."]}